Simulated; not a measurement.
{"reaction": "RuCl2(CO)2 + H2O → RuH(OH)Cl2(CO)2", "what": "Oxidative addition in the gas: the metal inserts into the O–H bond of H2O.", "about": "One reaction of two uncharged molecules in the gas. The first is a precursor for atomic layer or chemical vapour deposition, a fragment of one or the product of its earlier exchanges, and the other a co-reactant, etchant, by-product or radical that it may meet. Such reactions run where doses overlap, and are only analogues of those on a surface. The reaction was listed by rule, so the same pair may react faster in another way, and its molecules may never have been made. Each is taken as a monomer, though some, such as BH3 and many of Al's, dimerise. Formulas show which atoms are joined, and no multiple bonds.", "method": {"program": "PySCF 2.15.1, in Gaussian basis sets with density fitting. Elements beyond Kr have scalar-relativistic core potentials, and lighter ones no relativity.", "search": "The learned potential OrbMol-v2 searched each molecule's shapes, conformers and spins. It sought the path from random guesses with the bonds half made, and by drawing the free molecules together, and followed each saddle down on both sides. Isomers of one complex are taken to interconvert freely.", "structures": "The lowest few forms of each molecule and the lowest path's saddles were relaxed in ωB97X-D3(BJ), in def2-TZVP with def2-SVP on C and H. So were that path's intermediates, and the reactants' complex and the deepest one where the potential binds them by over 34 kJ/mol, in one whole spin. That functional also gave the harmonic vibrations (by finite differences), the dipoles, the Mayer bond orders and the Hirshfeld charges, whose free atoms are spherical, spin-restricted Hartree–Fock ones.", "energies": "Single points on those structures in def2-TZVPD, with no counterpoise correction. ωB97M-V is the main method, and each molecule has the spin that is lowest in it. Open shells are unrestricted, and so is a singlet saddle, pair's complex or molecule with a partly filled d shell, where ωB97X-D3(BJ) finds that lower. Those states were tested for stability only in that functional, from which the others start. The d⁰ molecules of Cr, Ru and Os were tested too, unless a doubt says otherwise, but are taken as open shells only where all four functionals prefer that by 8 kJ/mol or more, since exact exchange favours it. Other singlet molecules are restricted and untested. r²SCAN has no exact exchange, and usually puts barriers too low. Spin–orbit coupling is left out, but for the levels of free O, OH and halogen atoms, which are from separate first-order PBE0 runs in our DFT code.", "CCSD(T)": "On restricted Hartree–Fock orbitals with a frozen core, in def2-TZVPP, plus MP2's change on going to def2-QZVPP. It isn't extrapolated to a complete basis. Transition metals' outer s and p shells, and the d shells of Ga to Br and In to I, are correlated in these valence bases with no counterpoise correction, which overbinds their saddles and complexes (by up to 26 kJ/mol, or 39%, in a few tests in MP2).", "thermal_terms": "Ideal gases at 1 bar, of rigid rotors with unscaled harmonic vibrations, each in one conformer. The entropy of modes under about 100 cm⁻¹ is damped by Grimme's formula. All the methods share these terms.", "rates": "Transition-state theory from the free reactants over each saddle, with Eckart's tunnelling. That is in series with their meeting, as hard spheres 5 Å across, and with the products' parting, by detailed balance with such a meeting (or for a single product, with its falling apart at kT/h). They're forward rates, in the limit of high pressure, with any complex in a steady state. An error of 10 kJ/mol changes one eightfold at 300 °C. The shared entropies' error can be tenfold too, and isn't in the spread."}, "known_errors": ["Against measurements on small molecules, ωB97M-V missed three of our five marks. Its reaction enthalpies are off by 7 kJ/mol on average (8%) in 27 cases with no transition metal, which passed, and by 20 (24%) in 14 with one, which missed. Its 16 rates of abstraction are off threefold on average, which passed. Its 12 other rates are off twentyfold, and their changes between like cases by 106%, which missed. The worst are its only two of transition metals: Ti(NMe2)4 with NH3 is ten million times too slow, for no known reason, and Fe(CO)4 with H2, which changes spin, 20,000 times too fast. Its 20 activation energies are off by 7 kJ/mol (42%), which missed. In that order CCSD(T), which lacks that Ti case, is off by 6%, 16%, elevenfold, eightfold and 21%. Four more cases have no calculated rate. Nearly all the rates are of silanes and germanes, and none is of Mo, W, Ru, Rh or Ir, nor of an exchange between centres, a silylation, an addition to an oxo or a transfer of O.", "In 47 random cases with a rate, most of them small, a separate search from other random starts gave one over ten times higher in 1 (2%), by 300,000 times, and over ten times lower in 2.", "DFT refines only the potential's lowest saddle for a stage, unless that fails. "], "molecules": {"RuCl2(CO)2": {"spin": "singlet", "charges_e": ["Ru +0.47"], "dipole_D": 1.13, "symmetry_number": 2}, "H2O": {"spin": "singlet", "reacting_bonds": ["O–H 0.96 Å, order 1.00"], "dipole_D": 2.05, "symmetry_number": 2}, "RuH(OH)Cl2(CO)2": {"spin": "singlet", "reacting_bonds": ["Ru–O 1.86 Å, order 1.07", "Ru–H 1.56 Å, order 0.84"], "charges_e": ["Ru +0.45"], "dipole_D": 3.8, "symmetry_number": 1}}, "the_parted_bond_in_the_product": "O–H 2.39 Å, order 0.05", "reaction_enthalpy_at_298_K_kJ_mol": {"ωB97M-V": 93.9, "PW6B95-D3(BJ)": 103.2, "PBE0-D3(BJ)": 103.1, "r²SCAN-D4": 78.0, "CCSD(T)": 82.8, "range": "25.2 kJ/mol, 27% of their mean size", "signs": "agree"}, "of_which_zero_point_kJ_mol": 4.6, "reaction_entropy_at_298_K_J_mol_K": -148.7, "ωB97M-V_reaction_free_energy_at_1_bar_kJ_mol": {"100 °C": 149.4, "200 °C": 164.0, "300 °C": 178.5, "400 °C": 192.7}, "paths": [{"whole_spin": "singlet", "tries": 280, "path": "The lowest found. A lower one may exist.", "stages": [{"saddle_between": "the reactants' complex and the product, by descents in DFT", "imaginary_mode_cm-1": "945i", "enthalpy_over_the_free_reactants_at_298_K_kJ_mol": {"ωB97M-V": 123.4, "PW6B95-D3(BJ)": 130.7, "PBE0-D3(BJ)": 128.1, "r²SCAN-D4": 106.6, "CCSD(T)": 112.5, "range": "24.1 kJ/mol, 20% of their mean size", "signs": "agree"}, "of_which_zero_point_kJ_mol": -0.9, "entropy_at_298_K_J_mol_K": -151.8, "parting": ["O–H 1.58 Å, order 0.23"], "forming": ["Ru–O 1.97 Å, order 0.76", "Ru–H 1.58 Å, order 0.67"], "charge_on_the_first_reactants_atoms_e": 0.08, "structure_Å": "Ru 0.00 0.00 0.00; C 0.35 -0.63 1.72; O 0.59 -1.05 2.74; C -1.92 0.26 0.21; O -3.03 0.42 0.35; Cl 0.25 2.00 1.18; Cl 2.27 -0.21 -0.42; O -0.22 -1.10 -1.62; H 0.70 -1.31 -1.88; H -0.41 -1.52 -0.11"}], "lowest_complexes_found": [{"what": "the reactants' complex", "enthalpy_over_the_free_reactants_at_298_K_kJ_mol": {"ωB97M-V": -114.4, "PW6B95-D3(BJ)": -104.6, "PBE0-D3(BJ)": -104.8, "r²SCAN-D4": -105.3, "range": "9.8 kJ/mol, 9% of their mean size", "signs": "agree"}, "entropy_at_298_K_J_mol_K": -145.0, "parting": ["O–H 0.97 Å, order 0.94"], "forming": ["Ru–O 2.15 Å, order 0.32", "Ru–H 2.66 Å, order 0.00"], "charge_on_the_first_reactants_atoms_e": -0.2}]}], "rates": {"°C": [100, 200, 300, 400], "log10_rate_constant_cm3_per_molecule_and_s": {"ωB97M-V": [-31.3, -27.6, -25.0, -23.2], "PW6B95-D3(BJ)": [-32.4, -28.4, -25.7, -23.8], "PBE0-D3(BJ)": [-32.0, -28.1, -25.5, -23.6], "r²SCAN-D4": [-29.0, -25.7, -23.5, -21.9], "CCSD(T)": [-29.8, -26.3, -24.0, -22.4], "range": [3.4, 2.7, 2.2, 1.9]}, "ωB97M-V_log10_chance_per_collision": [-22.1, -18.3, -15.9, -14.1], "ωB97M-V_limited_at_300_°C_by": "a saddle", "ωB97M-V_tunnelling_factor_at_the_highest_saddle": [1.8, 1.4, 1.3, 1.2]}, "doubts": ["A single product has to lose its energy in collisions, so at a reactor's low pressure the rate can be far lower, or the product may fall apart in another way.", "Some of these results are doubtful; see the notes after them."], "notes_on_the_results": {"doubts": ["At 100 °C and 1 bar a complex's free energy in ωB97M-V is 60 kJ/mol under both the free reactants' and the products'. So once collisions have cooled it the pair can be held there, and the products may come far more slowly than this rate, which counts only free reactants."]}, "run_times": ["search over shapes, conformers and spins, with the learned potential OrbMol-v2, 3 runs (3 to 10 atoms): 13 to 42 s each on 4 vCPUs (AMD EPYC, Intel Xeon).", "ωB97X-D3(BJ) relaxations and vibrations, and single points in four functionals, in PySCF, 2 runs (7 to 10 atoms): 2,238 to 2,445 s each on 16 vCPUs (AMD EPYC).", "ωB97X-D3(BJ) relaxations and vibrations, and single points in four functionals, in PySCF (3 atoms): 18 s on 4 vCPUs (AMD EPYC).", "search for a reaction's path, with the learned potential OrbMol-v2, 3 runs (10 atoms): 160 to 313 s each on 16 vCPUs (AMD EPYC).", "ωB97X-D3(BJ) saddle search and vibrations, and single points in four functionals, in PySCF (10 atoms): 1,585 s on 8 vCPUs (AMD EPYC).", "ωB97X-D3(BJ) relaxation of a complex, its vibrations, and single points in four functionals, in PySCF (10 atoms): 943 s on 8 vCPUs (Intel Xeon).", "CCSD(T) in a triple-zeta basis, and MP2 in that and a quadruple-zeta one, in PySCF, 3 runs (7 to 10 atoms): 521 to 2,589 s each on 16 vCPUs (AMD EPYC).", "CCSD(T) in a triple-zeta basis, and MP2 in that and a quadruple-zeta one, in PySCF (3 atoms): 5 s on 4 vCPUs (AMD EPYC)."]}